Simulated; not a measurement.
{"formula": "K4TlAt5", "space_group": "I4/mmm", "property": "orbital make-up of the electronic states", "method": {"name": "r²SCAN+rVV10, with Löwdin's projections of the states", "program": "our DFT code", "known_error": "In our tests on 61 crystals, our DFT code and VASP agreed within 0.05 eV on a centre and 1 point on a share nine times in ten, but another choice of orbitals often changes a share by 10 to 60% of itself, and typically moves a centre by 0.1 eV, or by 0.3 for an early metal's d and 0.7 for a metal's p."}, "notes": ["Our DFT code projects the states on free atoms' orbitals, made orthogonal by Löwdin's method, and our own script averages over energy, so counts and shares are approximate.", "A shell's centre is the mean energy of the middle 80% of its filled states, over all its element's atoms, and its marks are the means around their 10% and 90% points. Its count includes its share of the bonds, so a formally empty shell has one too.", "Energies are from the valence-band top, and states are counted down to −17 eV. A shell may have gaps between its marks, so its centre is a mean and needn't be a level. Weight in a distant band can pull a mark far out, and the centre too.", "The shares of the highest filled and the lowest empty state are means over any states that are degenerate with them. Those within 0.3 eV can differ, since a flatter band nearby can outweigh that state.", "The rest of the states lies in shells that aren't named, such as most elements' outer s, or in no orbital, as between the atoms. Most metals' empty p shells aren't projected on, so their neighbours' counts and shares take in part of that weight.", "These states are calculated without spin–orbit coupling, which would split At 6p and Tl 6p.", "The remaining notes are on the crystal's structure and ground state.", "Nearly all the compounds of At from which the hull is built are copies of like elements' compounds, so a missing competing phase is likelier than usual.", "Spin–orbit coupling, left out unless a result names it, is strong in At. In our r²SCAN tests it raised four astatides' formation energies by 0.2 eV per At atom, lowered KAtF₄'s by as much, and narrowed the astatides' gaps by up to 0.9 eV.", "The gap in r²SCAN+rVV10 is typically 20 to 30% too narrow, by our tests.", "With spin–orbit coupling a gap in r²SCAN+rVV10 is usually too narrow, so it needn't be nearer the real one than the gap without."], "values": {"filled_shells": {"K 3p": {"electrons_per_atom": 6.0, "centre_eV": -13.32, "lower_mark_eV": -13.6, "upper_mark_eV": -13.2}, "Tl 6s": {"electrons_per_atom": 2.0, "centre_eV": -4.3, "lower_mark_eV": -5.0, "upper_mark_eV": -0.5}, "Tl 6p": {"electrons_per_atom": 1.0, "centre_eV": -2.62, "lower_mark_eV": -12.4, "upper_mark_eV": -1.0}, "At 6p": {"electrons_per_atom": 5.6, "centre_eV": -1.33, "lower_mark_eV": -2.0, "upper_mark_eV": -0.8}}, "shares_within_0.3_eV_of_the_valence_band_top_percent": {"At 6p": 72, "Tl 6s": 24, "Tl 6p": 3, "the rest": 1}, "shares_within_0.3_eV_of_the_conduction_band_bottom_percent": {"Tl 6p": 84, "At 6p": 5, "the rest": 11}, "shares_of_the_highest_filled_state_percent": {"At 6p": 72, "Tl 6s": 27, "the rest": 1}, "shares_of_the_lowest_empty_state_percent": {"Tl 6p": 86, "At 6p": 2, "the rest": 12}}, "structure": {"cell": {"a": 5.055, "c": 35.803}, "sites": [["K", "4e", 0, 0, 0.1999], ["K", "4e", 0, 0, 0.4006], ["Tl", "2a", 0, 0, 0], ["At", "2b", 0, 0, 0.5], ["At", "4e", 0, 0, 0.0994], ["At", "4e", 0, 0, 0.3002]], "relaxed_in": "r²SCAN+rVV10", "starting_structure": "a guess, made by putting other elements into another crystal's structure, with its cell estimated from like compounds, by learned potentials and a fit to DFT's volumes"}, "ground_state": {"method": "r²SCAN+rVV10", "program": "our DFT code", "energy_above_hull_meV_per_atom": 4, "magnetic_order": "none"}, "notes_on_the_results": {"notes": ["The highest energy at which K 3p holds most of the states is −13.06 eV, and the next band begins 2.45 eV above that."]}, "run_times": {"this_property": ["Our DFT code, r²SCAN+rVV10 single point with density of states (10 atoms, 5×5×5 k-mesh, 11×11×11 k-mesh for the density of states): 40 s on 16 vCPUs (Intel Xeon)."]}}